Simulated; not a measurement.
{"formula": "Sr10Ca", "space_group": "C2/m", "property": "Bader charges", "method": {"name": "r²SCAN, with Bader's analysis of the density", "program": "our DFT code", "known_error": "In our tests on over 100 crystals, our DFT code's and VASP's mean charges of an element differed by 0.01 e in the median, and by about 0.3 e at most, in perchlorates, where our DFT code's match a calculation with all the electrons."}, "notes": ["Sites are numbered by element in the order of the structure's list, and are given only where an element's atoms differ by 0.05 e or more.", "A Bader charge is not an oxidation state: in a salt it's usually smaller, and in an alloy it also counts how the atoms share the space.", "Our own script averages the atoms' charges, and gives any maximum of the density on a bond between two like atoms of a non-metal or metalloid to those atoms.", "Electrons between the atoms, as in an electride, count as an atom's unless the density has a maximum there."], "caution": "The crystal's structure or ground state is in some doubt; see the notes after the results.", "structure": {"cell": {"a": 21.885, "b": 6.066, "c": 9.585, "beta": 105.33}, "sites": [["Sr", "4i", 0.0898, 0, 0.4481], ["Sr", "4i", 0.1798, 0, 0.9087], ["Sr", "4i", 0.2739, 0, 0.3645], ["Sr", "4i", 0.3655, 0, 0.823], ["Sr", "4i", 0.4559, 0, 0.2696], ["Ca", "2a", 0, 0, 0]], "relaxed_in": "r²SCAN", "starting_structure": "a guess, made by putting other elements into another crystal's structure, and relaxing or resizing it with learned potentials"}, "values": {"mean_charges_e": {"Sr": 0.13, "Ca": -1.26}, "charges_of_unlike_sites_e": {"Sr1": 0.07, "Sr2": 0.15, "Sr3": 0.01, "Sr4": 0.18, "Sr5": 0.22}, "mean_basin_volumes_Å3": {"Sr": 53.4, "Ca": 79.1}}, "ground_state": {"method": "r²SCAN", "program": "our DFT code", "energy_above_hull_meV_per_atom": 9, "magnetic_order": "ferromagnetic"}, "notes_on_the_results": {"notes": ["The remaining notes are on the crystal's structure and ground state.", "DFT often gives a metal weak moments that the real one lacks, so this one's may not be real."]}, "run_times": {"this_property": ["Our DFT code, r²SCAN single point with Bader charges (11 atoms, 160 k-points, spin-polarised): 2.8 min on 16 vCPUs (AMD EPYC)."]}}